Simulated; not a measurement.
{"material": "I4/mmm Y₂BiO₂(103) on Pbam Pb₃O₄(100)", "family": "metals on semiconductors and insulators", "design": {"substrate": "Pb3O4", "film": "Y2BiO2", "fit": 1}, "method": "One abrupt interface between two stoichiometric slabs in vacuum, at 0 K, with the film strained to the substrate. Indices are on the axes of each space group's standard setting. Each crystal was relaxed beforehand in r²SCAN+rVV10 in VASP. The learned potential PET-MAD ranked its faces and endings, and with D3 chose the arrangement, and but for magnetic metals and some other magnets set the film's thinning and inner displacements and each slab's far face, which DFT holds as they are. r²SCAN+rVV10 in our DFT code (PAW, 480 eV, dipole correction) relaxed up to 6 Å on each side of the interface, and the same atoms of each slab alone, for up to three pairs of endings. The values are those of the pair with the highest work of separation less the cost of its two cuts, which is the potential's less what the bare slabs gain in DFT. Band edges are those of the unstrained bulk crystals in HSE06, plus any spin–orbit shift from r²SCAN in VASP, lined up by the atoms' potentials in each slab's middle, and followed to the interface along any field there.", "check_against_measurements": {"summary": "The barriers were compared with published measurements on 249 pairs, whatever face was measured and with a pair's two barriers related by its measured gap, and were 0.45 eV off for electrons and 0.53 for holes (root mean square), with the largest misses on wide gaps. Their differences between two substrates under one metal beat predicting none, though for electrons only narrowly without the gaps of over 5 eV, but those between two metals on one substrate didn't: they were 0.44 eV off against 0.38, though 70% of those measured at 0.2 eV or more had the right sign. The works were compared with those of 62 pairs, mostly from liquid drops on ceramics or glass and then raised by 28% (the median by which the solid metals' calculated surface energies exceed their liquids' measured surface tensions), and were 0.76 J/m² too high on average, most of all on nitrides, SiC and diamond, and their differences were worse than predicting none (1.04 against 0.54 J/m²). The dipole is unchecked. Where two metals' barriers were calculated to differ by 0.65 eV or more, the measured difference was typically a third of that, so a ranking of metals is the calculation's, and may not hold in real contacts. The 25 electron barriers that were calculated at 0.6 eV or less, with 1.5 eV or more for holes, were 0.5 eV too low on average. About a fifth of the library was added after this comparison: most of its magnets, ordered alloys and semimetals, every crystal of over 24 atoms, and those with Pr, Nd or a noble gas. Eleven electron barriers with those metals, seven of them Cr's, were then 0.77 eV off, or 0.43 without Cr on BN, which was 2.2 eV too low. Three more were stopped unfinished.", "properties": {"electron barrier": {"bar": "missed, with an error in a change of substrate of 0.63 eV, against a bar of 0.40 and 1.31 for predicting no change", "least_change_taken_as_resolved": "0.65 eV"}, "hole barrier": {"bar": "missed, with an error in a change of substrate of 0.80 eV, against a bar of 0.40 and 1.71 for predicting no change", "least_change_taken_as_resolved": "0.8 eV"}}, "failed": {"a barrier's change between two metals on one substrate": "an error of 0.44 eV, against a bar of 0.40 and 0.38 for predicting no change", "work of separation": "an error in a change of 1.04 J/m², against a bar of 0.45 and 0.54 for predicting no change"}}, "known_limit": "Against measurements of liquid metals on crystals with a gap, this method's works of separation did worse than predicting no change. They are those of ideal, clean faces, and can be many times the measured ones, above all on diamond, SiC and nitrides.", "warnings": ["Nothing tests how far the two crystals would react in time, or whether this interface could be grown. Other faces, endings or oxygen contents can give very different values."], "caution": "Some of these results are doubtful; see the notes after them.", "substrate": {"formula": "Pb3O4", "space_group": "Pbam", "lattice_lengths_A": [6.808, 9.883, 3.439], "face": "(100)", "cells_in_the_ending": 1, "outer_planes_before_relaxing": "O₂, Pb₃ at 1.1 Å, O₂ at 2.2 Å", "on_the_relaxed_bare_face": "each element's outermost atom lies at a depth of 0.0 Å for O and 0.9 Å for Pb", "hse06_gap_eV": 1.74, "r2scan_rvv10_gap_without_spin_orbit_coupling_eV": 1.23, "spin_orbit_coupling_included": true, "bare_ionisation_energy_eV": 6.44, "bare_electron_affinity_eV": 4.7}, "film": {"formula": "Y2BiO2", "space_group": "I4/mmm", "lattice_lengths_A": [3.855, 3.855, 13.401], "face": "(103)", "cells_in_the_ending": 1, "outer_planes_before_relaxing": "O, Y₂Bi at 0.7 Å, O at 1.5 Å, O at 2.9 Å", "on_the_relaxed_bare_face": "each element's outermost atom lies at a depth of 0.0 Å for O, 0.6 Å for Y and 0.7 Å for Bi", "note": "The lattice lengths are the unstrained crystal's, and the bare levels the strained film's.", "bare_work_function_eV": 3.58}, "fit": "3 cells of Y₂BiO₂(103) on 3 of Pb₃O₄(100), with [33-1] along [001], in 102.0 Å² and 207 atoms; the film is strained by +4.2% and −4.4% in the plane and +0.1% along its normal", "values": {"electron_barrier_eV": 0.2, "hole_barrier_eV": 1.54, "work_of_separation_J_per_m2": 1.52, "shortest_distance_across_A": 2.15, "interface_dipole_eV": -1.33}, "standard_errors": {"electron_barrier_eV": 0.2, "hole_barrier_eV": 0.2, "interface_dipole_eV": 0.2}, "definitions": {"electron_barrier_eV": "The substrate's conduction edge less the Fermi level.", "hole_barrier_eV": "The Fermi level less the substrate's valence edge.", "work_of_separation_J_per_m2": "The energy to part the interface into two relaxed slabs, with the film still strained.", "shortest_distance_across_A": "The shortest distance between an atom of the substrate and one of the film.", "interface_dipole_eV": "How far joining raises the film's levels against the substrate's, from where a common vacuum level puts them.", "standard_errors": "Rough allowances for tied endings, a field in a slab, charge in r²SCAN's bands or a semimetal's gap on the k-mesh. They aren't statistical, and leave out the method's own error."}, "search": ["the learned potential PET-MAD, with D3's dispersion, relaxed 32 placings, and has a work of separation of 1.66 J/m² for this one", "Pb₃O₄ ends, before relaxing and in one cell of its face, in O₂, Pb₃ at 1.1 Å, O₂ at 2.2 Å", "Y₂BiO₂ ends, before relaxing and in one cell of its face, in O, Y₂Bi at 0.7 Å, O at 1.5 Å, O at 2.9 Å"], "other_endings": [], "bonding": "shortest distance across 2.15 Å (Y–O, the film's atom first); contacts within 1.17 times their covalent radii and 0.7 Å of both atoms' shortest: Y–O 5.9 per nm² at 2.15–2.32 Å, Bi–O 2.0 per nm² at 2.19–2.25 Å", "structure": {"cell_A": [[-10.317, 0.0, 0.0], [-3.439, -9.883, 0.0], [0.0, 0.0, 48.0]], "symbols": "O O Pb Pb Pb O O O O Pb Pb Pb O O O O Pb Pb Pb O O O O Pb Pb Pb O O O O Pb Pb Pb O O O O Pb Pb Pb O O O O Pb Pb Pb O O O O Pb Pb Pb O O O O Pb Pb Pb O O O O Pb Pb Pb O O O O Pb Pb Pb O O O O Pb Pb Pb O O O O Pb Pb Pb O O O O Pb Pb Pb O O O O Pb Pb Pb O O O O Pb Pb Pb O O O O Pb Pb Pb O O O O Pb Pb Pb O O O O Pb Pb Pb O O O O Pb Pb Pb O O O O Pb Pb Pb O O O Y Bi Y O O Y Bi Y O O Y Bi Y O O Y Bi Y O O Y Bi Y O O Y Bi Y O O Y Bi Y O O Y Bi Y O O Y Bi Y O O Y Bi Y O O Y Bi Y O O Y Bi Y O", "substrate_atoms": 147, "positions_from_the_learned_potential_A": [[-8.59, -8.88, 6.75], [-10.32, -1.88, 6.78], [-8.6, -6.78, 7.8], [-10.31, -9.83, 7.67], [-8.6, -2.94, 7.76], [-10.31, -7.9, 8.8], [-8.6, -0.9, 8.85], [-8.6, -5.84, 10.05], [-10.32, -3.04, 10.13], [-8.59, -8.05, 11.13], [-10.32, -4.93, 11.16], [-8.6, -1.83, 11.16], [-10.32, -6.85, 12.16], [-8.6, -4.05, 12.26], [-8.6, -8.99, 13.45], [-10.32, -1.91, 13.55], [-8.6, -6.79, 14.5], [-6.88, 0.0, 14.56], [-8.6, -3.09, 14.61], [-10.32, -7.97, 15.57], [-8.6, -0.89, 15.66], [-8.6, -5.83, 16.85], [-10.32, -3.03, 16.95], [-8.6, -8.04, 17.91], [-10.32, -4.94, 17.96], [-8.6, -1.85, 18.01], [-10.32, -6.85, 18.97], [-8.6, -4.05, 19.07], [-8.6, -8.99, 20.26], [-10.32, -1.91, 20.35], [-8.6, -6.79, 21.31], [-6.88, 0.0, 21.36], [-8.6, -3.09, 21.42], [-10.32, -7.97, 22.38], [-8.6, -0.89, 22.47], [-8.6, -5.83, 23.66], [-10.32, -3.03, 23.76], [-8.57, -8.03, 24.74], [-10.3, -4.95, 24.74], [-8.6, -1.83, 24.78], [-10.33, -6.87, 25.74], [-8.58, -4.08, 25.86], [-8.61, -8.89, 27.24], [-10.32, -2.18, 27.21], [-8.76, -6.82, 28.14], [-6.88, -0.02, 28.18], [-8.51, -3.19, 28.08], [-10.46, -7.98, 29.34], [-8.42, -1.11, 29.31], [-5.15, -8.88, 6.75], [-6.88, -1.88, 6.78], [-5.16, -6.78, 7.8], [-6.88, -9.83, 7.67], [-5.16, -2.94, 7.76], [-6.88, -7.9, 8.8], [-5.16, -0.9, 8.85], [-5.16, -5.84, 10.05], [-6.88, -3.04, 10.13], [-5.16, -8.05, 11.13], [-6.88, -4.93, 11.16], [-5.16, -1.83, 11.16], [-6.88, -6.85, 12.16], [-5.16, -4.05, 12.26], [-5.16, -8.99, 13.45], [-6.88, -1.91, 13.55], [-5.16, -6.79, 14.5], [-3.44, 0.0, 14.56], [-5.16, -3.09, 14.61], [-6.88, -7.97, 15.57], [-5.16, -0.89, 15.66], [-5.16, -5.83, 16.85], [-6.88, -3.03, 16.95], [-5.16, -8.04, 17.91], [-6.88, -4.94, 17.96], [-5.16, -1.85, 18.01], [-6.88, -6.85, 18.97], [-5.16, -4.05, 19.07], [-5.16, -8.99, 20.26], [-6.88, -1.91, 20.35], [-5.16, -6.79, 21.31], [-3.44, 0.0, 21.36], [-5.16, -3.09, 21.42], [-6.88, -7.97, 22.38], [-5.16, -0.89, 22.47], [-5.16, -5.83, 23.66], [-6.88, -3.03, 23.76], [-5.17, -8.09, 24.84], [-6.87, -4.94, 24.74], [-5.16, -1.81, 24.76], [-6.92, -6.8, 25.8], [-5.15, -4.06, 25.9], [-5.23, -8.65, 27.06], [-6.82, -1.89, 27.05], [-5.24, -6.62, 27.95], [-6.79, -9.86, 28.46], [-5.13, -3.05, 28.1], [-6.95, -7.39, 29.47], [-5.34, -0.88, 29.4], [-12.03, -8.88, 6.75], [-3.44, -1.88, 6.78], [-12.04, -6.78, 7.8], [-3.44, -9.83, 7.67], [-1.72, -2.94, 7.76], [-3.44, -7.9, 8.8], [-1.72, -0.9, 8.85], [-12.04, -5.84, 10.05], [-3.44, -3.04, 10.13], [-12.03, -8.05, 11.13], [-3.44, -4.93, 11.16], [-1.72, -1.83, 11.16], [-3.44, -6.85, 12.16], [-1.72, -4.05, 12.26], [-12.04, -8.99, 13.45], [-3.44, -1.91, 13.55], [-12.04, -6.79, 14.5], [0.0, 0.0, 14.56], [-1.72, -3.09, 14.61], [-3.44, -7.97, 15.57], [-1.72, -0.89, 15.66], [-12.04, -5.83, 16.85], [-3.44, -3.03, 16.95], [-12.04, -8.04, 17.91], [-3.44, -4.94, 17.96], [-1.72, -1.85, 18.01], [-3.44, -6.85, 18.97], [-1.72, -4.05, 19.07], [-12.04, -8.99, 20.26], [-3.44, -1.91, 20.35], [-12.04, -6.79, 21.31], [0.0, 0.0, 21.36], [-1.72, -3.09, 21.42], [-3.44, -7.97, 22.38], [-1.72, -0.89, 22.47], [-12.04, -5.83, 23.66], [-3.44, -3.03, 23.76], [-12.04, -8.03, 24.58], [-3.46, -4.95, 24.73], [-1.72, -1.81, 24.73], [-3.39, -6.82, 25.82], [-1.73, -4.13, 25.89], [-12.04, -9.02, 27.15], [-3.34, -2.02, 27.21], [-12.1, -6.88, 27.88], [-0.08, -0.05, 28.39], [-1.71, -3.33, 27.98], [-3.51, -7.55, 29.18], [-2.92, -2.19, 30.95], [-4.58, -5.87, 41.25], [-5.07, -3.77, 40.62], [-1.71, -3.78, 40.36], [-6.21, -7.01, 40.36], [-6.71, -4.91, 39.79], [-6.41, -7.15, 38.22], [-6.91, -5.05, 37.55], [-3.55, -5.09, 37.49], [-2.39, -1.77, 37.51], [-10.9, -2.95, 36.86], [-2.53, -1.89, 35.33], [-11.06, -3.08, 34.66], [-5.24, -6.36, 34.84], [-4.23, -3.07, 34.62], [-2.4, -4.21, 33.82], [-4.63, -3.4, 32.59], [-2.87, -4.3, 31.64], [-7.6, -7.5, 31.55], [-6.24, -4.56, 31.83], [-4.55, -5.44, 30.84], [-6.87, -2.57, 41.25], [-7.36, -0.47, 40.62], [-4.01, -0.48, 40.36], [-8.51, -3.71, 40.36], [-9.0, -1.61, 39.79], [-8.7, -3.86, 38.22], [-9.2, -1.75, 37.55], [-5.84, -1.8, 37.49], [-8.13, -8.36, 37.51], [-6.31, -9.54, 36.86], [-8.29, -8.48, 35.25], [-6.46, -9.69, 34.66], [-7.56, -2.98, 34.9], [-9.94, -9.71, 34.38], [-4.64, -0.96, 33.82], [-6.8, -0.1, 32.23], [-5.01, -1.41, 31.54], [-9.43, -4.93, 31.56], [-8.44, -1.35, 31.42], [-6.73, -2.67, 31.08], [-12.6, -9.16, 41.25], [-2.78, -7.06, 40.62], [-9.74, -7.07, 40.36], [-0.48, -0.42, 40.36], [-4.42, -8.2, 39.79], [-0.68, -0.56, 38.22], [-4.62, -8.34, 37.55], [-11.58, -8.39, 37.49], [-10.42, -5.06, 37.51], [-8.6, -6.24, 36.86], [-10.64, -5.22, 35.31], [-8.87, -6.38, 34.66], [-13.24, -9.59, 34.88], [-12.29, -6.36, 34.33], [-10.49, -7.6, 33.8], [-2.31, -6.51, 32.16], [-10.96, -7.95, 31.54], [-1.32, -0.92, 31.82], [-4.0, -7.57, 31.25], [-12.77, -9.16, 31.44]], "relaxed_positions_A": [[-8.59, -8.88, 6.75], [-10.32, -1.88, 6.78], [-8.6, -6.78, 7.8], [-10.31, -9.83, 7.67], [-8.6, -2.94, 7.76], [-10.31, -7.9, 8.8], [-8.6, -0.9, 8.85], [-8.6, -5.84, 10.05], [-10.32, -3.04, 10.13], [-8.59, -8.05, 11.13], [-10.32, -4.93, 11.16], [-8.6, -1.83, 11.16], [-10.32, -6.85, 12.16], [-8.6, -4.05, 12.26], [-8.6, -8.99, 13.45], [-10.32, -1.91, 13.55], [-8.6, -6.79, 14.5], [-6.88, 0.0, 14.56], [-8.6, -3.09, 14.61], [-10.32, -7.97, 15.57], [-8.6, -0.89, 15.66], [-8.6, -5.83, 16.85], [-10.32, -3.03, 16.95], [-8.6, -8.04, 17.91], [-10.32, -4.94, 17.96], [-8.6, -1.85, 18.01], [-10.32, -6.85, 18.97], [-8.6, -4.05, 19.07], [-8.6, -8.99, 20.26], [-10.32, -1.91, 20.35], [-8.6, -6.79, 21.31], [-6.88, 0.0, 21.36], [-8.6, -3.09, 21.42], [-10.32, -7.97, 22.38], [-8.6, -0.89, 22.47], [-8.6, -5.83, 23.66], [-10.32, -3.03, 23.76], [-8.58, -8.03, 24.77], [-10.3, -4.95, 24.74], [-8.61, -1.85, 24.83], [-10.33, -6.86, 25.74], [-8.58, -4.06, 25.84], [-8.6, -8.88, 27.23], [-10.3, -2.19, 27.2], [-8.77, -6.79, 28.14], [-6.87, 0.0, 28.18], [-8.48, -3.18, 28.11], [-10.45, -7.97, 29.34], [-8.4, -1.11, 29.28], [-5.15, -8.88, 6.75], [-6.88, -1.88, 6.78], [-5.16, -6.78, 7.8], [-6.88, -9.83, 7.67], [-5.16, -2.94, 7.76], [-6.88, -7.9, 8.8], [-5.16, -0.9, 8.85], [-5.16, -5.84, 10.05], [-6.88, -3.04, 10.13], [-5.16, -8.05, 11.13], [-6.88, -4.93, 11.16], [-5.16, -1.83, 11.16], [-6.88, -6.85, 12.16], [-5.16, -4.05, 12.26], [-5.16, -8.99, 13.45], [-6.88, -1.91, 13.55], [-5.16, -6.79, 14.5], [-3.44, 0.0, 14.56], [-5.16, -3.09, 14.61], [-6.88, -7.97, 15.57], [-5.16, -0.89, 15.66], [-5.16, -5.83, 16.85], [-6.88, -3.03, 16.95], [-5.16, -8.04, 17.91], [-6.88, -4.94, 17.96], [-5.16, -1.85, 18.01], [-6.88, -6.85, 18.97], [-5.16, -4.05, 19.07], [-5.16, -8.99, 20.26], [-6.88, -1.91, 20.35], [-5.16, -6.79, 21.31], [-3.44, 0.0, 21.36], [-5.16, -3.09, 21.42], [-6.88, -7.97, 22.38], [-5.16, -0.89, 22.47], [-5.16, -5.83, 23.66], [-6.88, -3.03, 23.76], [-5.17, -8.09, 24.89], [-6.86, -4.93, 24.74], [-5.16, -1.85, 24.85], [-6.93, -6.78, 25.8], [-5.15, -4.04, 25.88], [-5.24, -8.61, 27.06], [-6.79, -1.89, 27.06], [-5.25, -6.59, 28.0], [-6.77, -9.83, 28.46], [-5.11, -2.98, 28.22], [-6.97, -7.44, 29.4], [-5.32, -0.87, 29.38], [-12.03, -8.88, 6.75], [-3.44, -1.88, 6.78], [-12.04, -6.78, 7.8], [-3.44, -9.83, 7.67], [-1.72, -2.94, 7.76], [-3.44, -7.9, 8.8], [-1.72, -0.9, 8.85], [-12.04, -5.84, 10.05], [-3.44, -3.04, 10.13], [-12.03, -8.05, 11.13], [-3.44, -4.93, 11.16], [-1.72, -1.83, 11.16], [-3.44, -6.85, 12.16], [-1.72, -4.05, 12.26], [-12.04, -8.99, 13.45], [-3.44, -1.91, 13.55], [-12.04, -6.79, 14.5], [0.0, 0.0, 14.56], [-1.72, -3.09, 14.61], [-3.44, -7.97, 15.57], [-1.72, -0.89, 15.66], [-12.04, -5.83, 16.85], [-3.44, -3.03, 16.95], [-12.04, -8.04, 17.91], [-3.44, -4.94, 17.96], [-1.72, -1.85, 18.01], [-3.44, -6.85, 18.97], [-1.72, -4.05, 19.07], [-12.04, -8.99, 20.26], [-3.44, -1.91, 20.35], [-12.04, -6.79, 21.31], [0.0, 0.0, 21.36], [-1.72, -3.09, 21.42], [-3.44, -7.97, 22.38], [-1.72, -0.89, 22.47], [-12.04, -5.83, 23.66], [-3.44, -3.03, 23.76], [-12.05, -8.03, 24.63], [-3.46, -4.94, 24.74], [-1.73, -1.84, 24.8], [-3.38, -6.81, 25.81], [-1.72, -4.1, 25.87], [-12.02, -8.98, 27.14], [-3.34, -2.01, 27.18], [-12.1, -6.87, 27.93], [-0.06, -0.04, 28.42], [-1.7, -3.3, 28.0], [-3.53, -7.54, 29.19], [-3.01, -2.28, 30.77], [-4.57, -5.87, 41.3], [-5.06, -3.76, 40.67], [-1.7, -3.77, 40.41], [-6.2, -7.01, 40.41], [-6.7, -4.91, 39.84], [-6.4, -7.15, 38.27], [-6.9, -5.05, 37.6], [-3.54, -5.09, 37.54], [-2.38, -1.77, 37.56], [-10.89, -2.95, 36.91], [-2.55, -1.91, 35.37], [-11.07, -3.08, 34.72], [-5.29, -6.38, 34.8], [-4.25, -3.07, 34.63], [-2.4, -4.22, 33.84], [-4.64, -3.39, 32.6], [-2.9, -4.32, 31.66], [-7.56, -7.52, 31.51], [-6.27, -4.55, 31.86], [-4.59, -5.46, 30.86], [-6.86, -2.57, 41.3], [-7.35, -0.47, 40.67], [-4.0, -0.48, 40.41], [-8.5, -3.71, 40.41], [-8.99, -1.61, 39.84], [-8.69, -3.86, 38.27], [-9.19, -1.75, 37.6], [-5.83, -1.8, 37.54], [-8.11, -8.36, 37.56], [-6.3, -9.54, 36.91], [-8.3, -8.5, 35.28], [-6.46, -9.71, 34.72], [-7.61, -3.01, 34.86], [-9.93, -9.71, 34.38], [-4.65, -0.96, 33.83], [-6.82, -0.12, 32.22], [-5.0, -1.41, 31.55], [-9.44, -4.94, 31.59], [-8.43, -1.38, 31.42], [-6.7, -2.67, 31.02], [-12.59, -9.16, 41.3], [-2.77, -7.06, 40.67], [-9.73, -7.07, 40.41], [-0.47, -0.42, 40.41], [-4.41, -8.2, 39.84], [-0.67, -0.56, 38.27], [-4.61, -8.34, 37.6], [-11.56, -8.39, 37.54], [-10.41, -5.06, 37.56], [-8.59, -6.24, 36.91], [-10.65, -5.23, 35.34], [-8.87, -6.4, 34.73], [-13.25, -9.6, 34.9], [-12.28, -6.37, 34.34], [-10.48, -7.61, 33.79], [-2.32, -6.53, 32.17], [-10.98, -7.98, 31.56], [-1.39, -1.01, 31.68], [-4.01, -7.58, 31.29], [-12.78, -9.19, 31.36]], "largest_force_eV_per_A": 0.024}, "notes_on_the_results": {"warnings": ["The Fermi level has reached r²SCAN's own conduction band, whose carriers hold it back, so the barriers are less sure. The edges are read just behind the relaxed atoms.", "The joined cell has rearranged, moving an atom of O in Pb₃O₄ by 2.4 Å, and another search could end elsewhere.", "The crystals have begun to react or mix, and the values include that. These atoms have lost at least half of their shortest bonds to their own crystal, and are bonded to the other: 1 O of Pb₃O₄ (from Pb to Y)."]}, "run_times": ["structure search with the learned potential PET-MAD and D3 (207 atoms): 538 s on 16 vCPUs (AMD EPYC).", "r²SCAN+rVV10 potentials and edges of a bulk crystal in our DFT code (14 atoms): 8 s on 16 vCPUs (AMD EPYC).", "HSE06 band edges of a bulk crystal in our DFT code (14 atoms): 11 s on 16 vCPUs (Intel Xeon).", "r²SCAN+rVV10 relaxation of a slab in our DFT code, 3 runs (60 to 207 atoms): 58 to 457 s each on 16 vCPUs (AMD EPYC, Intel Xeon).", "r²SCAN+rVV10 single point of a slab in our DFT code (207 atoms): 421 s on 60 vCPUs (Intel Xeon).", "r²SCAN+rVV10 single point of a slab in our DFT code, 2 runs (60 to 147 atoms): 67 to 433 s each on 16 vCPUs (AMD EPYC, Intel Xeon)."]}